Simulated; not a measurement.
{"formula": "HgP2", "space_group": "P4_32_12", "property": "band gap", "method": {"name": "HSE06, without phonons or spin–orbit coupling, but for the values that name the coupling", "program": "dft", "known_error": "In our tests on 150 semiconductors to which it gave 1 to 4 eV, HSE06 missed the measured gap by 0.3 eV on average, and was up to about 1 eV too narrow in ionic ones."}, "notes": ["HSE06's band edges were sought on its k-mesh, at points where the ground state's bands lie at or near their edges, and where its own levels pointed to a narrower gap. So a place that symmetry doesn't fix is usually taken from those bands, and is only rough.", "The change that spin–orbit coupling makes to the gap is from HSE06 made self-consistent with it.", "Coordinates of k are in the reciprocal axes of the conventional cell."], "structure": {"cell": {"a": 5.291, "c": 19.747}, "sites": [["Hg", "8b", 0.1294, 0.3486, 0.2047], ["P", "8b", 0.0181, 0.0192, 0.6257], ["P", "8b", 0.1892, 0.708, 0.4343]], "relaxed_in": "r²SCAN", "starting_structure": "a guess, made by putting other elements into another crystal's structure, and relaxing or resizing it with learned potentials"}, "values": {"band_gap_eV": 1.82, "gap_type": "indirect", "valence_top_at": "near k = (0.29, 0.29, 0)", "conduction_bottom_at": "M", "least_direct_gap_eV": 1.91, "least_direct_gap_at": "M", "band_gap_with_spin_orbit_eV": 1.8, "least_direct_gap_with_spin_orbit_eV": 1.92}, "ground_state": {"method": "r²SCAN", "program": "dft", "energy_above_hull_meV_per_atom": 0, "band_gap_eV": 1.36, "band_gap_with_spin_orbit_eV": 1.35, "magnetic_order": "none"}, "run_times": {"this_property": ["HSE06 single point with band energies (24 atoms, 36 k-points, bands at 5 k-points): 62 s on 32 vCPUs (Intel Xeon).", "HSE06 single point with band energies (24 atoms, 16 k-points, bands at 1 k-point): 40 s on 16 vCPUs (Intel Xeon).", "HSE06+SOC single point with band energies (24 atoms, 16 k-points, bands at 1 k-point): 6.1 min on 32 vCPUs (Intel Xeon).", "Together these used 4.0 vCPU-hours."]}}